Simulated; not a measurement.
{"reaction": "MoO2F2 + Si2H6 → MoO2(SiH3)F + SiH3F", "what": "Silylation in the gas: F on Mo changes places with SiH3 on the Si of Si2H6.", "about": "One reaction of two uncharged molecules in the gas. The first is a precursor for atomic layer or chemical vapour deposition, a fragment of one or the product of its earlier exchanges, and the other a co-reactant, etchant, by-product or radical that it may meet. Such reactions run where doses overlap, and are only analogues of those on a surface. The reaction was listed by rule, so the same pair may react faster in another way, and its molecules may never have been made. Each is taken as a monomer, though some, such as BH3 and many of Al's, dimerise. Formulas show which atoms are joined, and no multiple bonds.", "method": {"program": "PySCF 2.15.1, in Gaussian basis sets with density fitting. Elements beyond Kr have scalar-relativistic core potentials, and lighter ones no relativity.", "search": "The learned potential OrbMol-v2 searched each molecule's shapes, conformers and spins. It sought the path from random guesses with the bonds half made, and by drawing the free molecules together, and followed each saddle down on both sides. Isomers of one complex are taken to interconvert freely.", "structures": "The lowest few forms of each molecule and the lowest path's saddles were relaxed in ωB97X-D3(BJ), in def2-TZVP with def2-SVP on C and H. So were that path's intermediates, and the reactants' complex and the deepest one where the potential binds them by over 34 kJ/mol, in one whole spin. That functional also gave the harmonic vibrations (by finite differences), the dipoles, the Mayer bond orders and the Hirshfeld charges, whose free atoms are spherical, spin-restricted Hartree–Fock ones.", "energies": "Single points on those structures in def2-TZVPD, with no counterpoise correction. ωB97M-V is the main method, and each molecule has the spin that is lowest in it. Open shells are unrestricted, and so is a singlet saddle, pair's complex or molecule with a partly filled d shell, where ωB97X-D3(BJ) finds that lower. Those states were tested for stability only in that functional, from which the others start. The d⁰ molecules of Cr, Ru and Os were tested too, unless a doubt says otherwise, but are taken as open shells only where all four functionals prefer that by 8 kJ/mol or more, since exact exchange favours it. Other singlet molecules are restricted and untested. r²SCAN has no exact exchange, and usually puts barriers too low. Spin–orbit coupling is left out, but for the levels of free O, OH and halogen atoms, which are from separate first-order PBE0 runs in our DFT code.", "CCSD(T)": "On restricted Hartree–Fock orbitals with a frozen core, in def2-TZVPP, plus MP2's change on going to def2-QZVPP. It isn't extrapolated to a complete basis. Transition metals' outer s and p shells, and the d shells of Ga to Br and In to I, are correlated in these valence bases with no counterpoise correction, which overbinds their saddles and complexes (by up to 26 kJ/mol, or 39%, in a few tests in MP2).", "thermal_terms": "Ideal gases at 1 bar, of rigid rotors with unscaled harmonic vibrations, each in one conformer. The entropy of modes under about 100 cm⁻¹ is damped by Grimme's formula. All the methods share these terms.", "rates": "Transition-state theory from the free reactants over each saddle, with Eckart's tunnelling. That is in series with their meeting, as hard spheres 5 Å across, and with the products' parting, by detailed balance with such a meeting (or for a single product, with its falling apart at kT/h). They're forward rates, in the limit of high pressure, with any complex in a steady state. An error of 10 kJ/mol changes one eightfold at 300 °C. The shared entropies' error can be tenfold too, and isn't in the spread."}, "known_errors": ["Against measurements on small molecules, ωB97M-V missed three of our five marks. Its reaction enthalpies are off by 7 kJ/mol on average (8%) in 27 cases with no transition metal, which passed, and by 20 (24%) in 14 with one, which missed. Its 16 rates of abstraction are off threefold on average, which passed. Its 12 other rates are off twentyfold, and their changes between like cases by 106%, which missed. The worst are its only two of transition metals: Ti(NMe2)4 with NH3 is ten million times too slow, for no known reason, and Fe(CO)4 with H2, which changes spin, 20,000 times too fast. Its 20 activation energies are off by 7 kJ/mol (42%), which missed. In that order CCSD(T), which lacks that Ti case, is off by 6%, 16%, elevenfold, eightfold and 21%. Four more cases have no calculated rate. Nearly all the rates are of silanes and germanes, and none is of Mo, W, Ru, Rh or Ir, nor of an exchange between centres, a silylation, an addition to an oxo or a transfer of O.", "In 47 random cases with a rate, most of them small, a separate search from other random starts gave one over ten times higher in 1 (2%), by 300,000 times, and over ten times lower in 2.", "DFT refines only the potential's lowest saddle for a stage, unless that fails. "], "molecules": {"MoO2F2": {"spin": "singlet", "reacting_bonds": ["Mo–F 1.84 Å, order 0.82"], "charges_e": ["Mo +1.10"], "dipole_D": 0.82, "symmetry_number": 2}, "Si2H6": {"spin": "singlet", "reacting_bonds": ["Si–Si 2.33 Å, order 0.95"], "charges_e": ["Si +0.20"], "dipole_D": 0.0, "symmetry_number": 6}, "MoO2(SiH3)F": {"spin": "singlet", "reacting_bonds": ["Mo–Si 2.55 Å, order 0.94"], "charges_e": ["Mo +0.88"], "dipole_D": 1.85, "symmetry_number": 1}, "SiH3F": {"spin": "singlet", "reacting_bonds": ["Si–F 1.61 Å, order 1.06"], "charges_e": ["Si +0.43"], "dipole_D": 1.32, "symmetry_number": 3}}, "reaction_enthalpy_at_298_K_kJ_mol": {"ωB97M-V": -20.7, "PW6B95-D3(BJ)": -16.4, "PBE0-D3(BJ)": -7.1, "r²SCAN-D4": 2.4, "CCSD(T)": -26.1, "range": "28.5 kJ/mol, 196% of their mean size", "signs": "differ"}, "of_which_zero_point_kJ_mol": 1.5, "reaction_entropy_at_298_K_J_mol_K": 13.4, "ωB97M-V_reaction_free_energy_at_1_bar_kJ_mol": {"100 °C": -25.4, "200 °C": -26.3, "300 °C": -27.1, "400 °C": -27.8}, "paths": [{"whole_spin": "singlet", "tries": 240, "path": "The lowest found. A lower one may exist.", "stages": [{"saddle_between": "the reactants' complex and the products' complex, by descents in DFT", "imaginary_mode_cm-1": "183i", "enthalpy_over_the_free_reactants_at_298_K_kJ_mol": {"ωB97M-V": 124.6, "PW6B95-D3(BJ)": 110.1, "PBE0-D3(BJ)": 118.1, "r²SCAN-D4": 118.6, "CCSD(T)": 121.9, "range": "14.5 kJ/mol, 12% of their mean size", "signs": "agree"}, "of_which_zero_point_kJ_mol": 7.1, "entropy_at_298_K_J_mol_K": -167.9, "parting": ["Mo–F 2.10 Å, order 0.33", "Si–Si 2.48 Å, order 0.63"], "forming": ["Mo–Si 2.81 Å, order 0.44", "Si–F 1.90 Å, order 0.52"], "other_bonds_between_the_two": ["Mo–Si 2.73 Å, order 0.39"], "charge_on_the_first_reactants_atoms_e": -0.12, "structure_Å": "Mo 0.00 0.00 0.00; F -0.21 1.00 -1.54; F -2.01 -0.54 -0.24; O -0.12 0.99 1.32; O 1.58 -0.54 -0.03; Si -1.36 -2.30 -0.55; H -2.78 -2.68 -0.67; H -0.68 -3.64 -0.45; H -0.59 -1.71 -1.70; Si -0.09 -2.33 1.58; H -1.27 -3.10 2.07; H 1.07 -3.19 1.29; H 0.22 -1.31 2.61"}]}], "rates": {"°C": [100, 200, 300, 400], "log10_rate_constant_cm3_per_molecule_and_s": {"ωB97M-V": [-32.7, -28.8, -26.3, -24.5], "PW6B95-D3(BJ)": [-30.6, -27.2, -25.0, -23.4], "PBE0-D3(BJ)": [-31.8, -28.1, -25.7, -24.0], "r²SCAN-D4": [-31.8, -28.2, -25.7, -24.0], "CCSD(T)": [-32.3, -28.5, -26.0, -24.3], "range": [2.1, 1.6, 1.3, 1.1]}, "ωB97M-V_log10_chance_per_collision": [-23.2, -19.4, -16.9, -15.1], "ωB97M-V_limited_at_300_°C_by": "a saddle", "ωB97M-V_tunnelling_factor_at_the_highest_saddle": [1.0, 1.0, 1.0, 1.0]}, "doubts": ["Some of these results are doubtful; see the notes after them."], "notes_on_the_results": {"doubts": ["In ωB97X-D3(BJ) MoO2(SiH3)F has a singlet form at least 11 kJ/mol lower, in which a new O–Si bond has formed, so it may not last."]}, "run_times": ["search over shapes, conformers and spins, with the learned potential OrbMol-v2, 4 runs (5 to 8 atoms): 13 to 20 s each on 4 vCPUs (AMD EPYC, Intel Xeon).", "ωB97X-D3(BJ) relaxations and vibrations, and single points in four functionals, in PySCF, 2 runs (5 to 8 atoms): 117 to 263 s each on 8 vCPUs (AMD EPYC).", "ωB97X-D3(BJ) relaxations and vibrations, and single points in four functionals, in PySCF, 2 runs (5 to 8 atoms): 30 to 60 s each on 4 vCPUs (AMD EPYC).", "search for a reaction's path, with the learned potential OrbMol-v2, 2 runs (13 atoms): 272 to 766 s each on 16 vCPUs (AMD EPYC, Intel Xeon).", "ωB97X-D3(BJ) saddle search and vibrations, and single points in four functionals, in PySCF (13 atoms): 1,958 s on 8 vCPUs (AMD EPYC).", "CCSD(T) in a triple-zeta basis, and MP2 in that and a quadruple-zeta one, in PySCF (13 atoms): 1,776 s on 16 vCPUs (AMD EPYC).", "CCSD(T) in a triple-zeta basis, and MP2 in that and a quadruple-zeta one, in PySCF, 2 runs (5 to 8 atoms): 209 to 558 s each on 8 vCPUs (AMD EPYC, Intel Xeon).", "CCSD(T) in a triple-zeta basis, and MP2 in that and a quadruple-zeta one, in PySCF, 2 runs (5 to 8 atoms): 18 to 59 s each on 4 vCPUs (AMD EPYC)."]}